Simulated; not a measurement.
{"formula": "Ba5Pt2In", "space_group": "I4/mcm", "property": "magnetic ground state among collinear orders", "method": {"name": "r²SCAN", "program": "dft", "known_error": "On metals with no moment on V to Ni or in an f shell in our tests, it told rightly whether a magnet has a net moment or is an antiferromagnet in 4 of 7, gave moments to 7 of 18 that have no magnetic order, and made weak magnets' moments several times too large. Its competing phases and elements may have used any of our builds. Put on one zero, their energies agreed within 0.13 meV per atom in nine of ten, but about one magnetic run in fifty ended in another state."}, "notes": ["The moments are spins alone, and a site's is that within a sphere whose radius is about 0.4 of its atom's shortest bond.", "The values with spin–orbit coupling rest on a further run, with no atom moved and the spins started along c. All the others leave it out.", "The polarisation is averaged over about 0.1 eV."], "caution": "Some of these results are doubtful; see the notes after them.", "structure": {"cell": {"a": 8.632, "c": 16.147}, "sites": [["Ba", "4c", 0, 0, 0], ["Ba", "16l", 0.1714, 0.6714, 0.1326], ["Pt", "8h", 0.3794, 0.8794, 0], ["In", "4a", 0, 0, 0.25]], "relaxed_in": "r²SCAN", "starting_structure": "a guess, made by putting other elements into another crystal's structure, and relaxing or resizing it with learned potentials"}, "values": {"magnetic_order": "ferromagnetic", "kind_of_order_is_decided_in_this_method": true, "net_moment_μB_per_formula_unit": 0.26, "magnetisation_T": 0.01, "site_moments_μB": {"In": -0.03}, "spin_polarisation_at_fermi_level_percent": 4, "with_spin_orbit": {"net_spin_moment_μB_per_formula_unit": 0.4}, "without_it_on_the_same_k_points": {"net_spin_moment_μB_per_formula_unit": 0.49}, "list_of_orders": [{"order": "parallel spins", "energy_meV_per_magnetic_atom": -9.4}, {"order": "no moments", "energy_meV_per_magnetic_atom": 0}]}, "ground_state": {"method": "r²SCAN", "program": "dft", "energy_above_hull_meV_per_atom": 17}, "notes_on_the_results": {"notes": ["By their coarse meshes of k-points, the list's energies can be several meV off.", "DFT often gives a metal weak moments that the real one lacks, so this one's may not be real.", "This is the lowest state found from six collinear starts. The list's distances and energies, per In, are from rougher runs with fewer k-points, on the structure relaxed from parallel spins. With the two compared states relaxed and with the full k-points, the best other state lies 5.2 meV per In higher. Most of the moment lies outside the spheres of the atoms that count as magnetic, so these energies aren't couplings between those atoms' spins.", "Its states at the Fermi level have no value with spin–orbit coupling, since the ground state and the further runs with it and without it don't all have the same net moment, which may or may not be the coupling's doing."]}}